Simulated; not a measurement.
{"property": "ideal tensile strength", "host": "BeSe", "host_structure": "zinc-blende", "load": "tension along [1 1 0]", "series": ["Ideal strengths of zinc-blende BeSe", "The ideal strength of zinc-blende crystals in tension along [1 1 0]"], "definition": "The crystal is stretched along [1 1 0], which is z, with its atoms and the other five stresses relaxed. The x axis is along [0 0 1]. The ideal strength is the first peak of the true stress against the engineering strain, along a path that keeps the cell's periodicity and the symmetry that the load leaves. It is an upper bound for a crystal with no defects, and real ones usually fail far below it.", "method": "r²SCAN, PBEsol and RPBE each relaxed the crystal and followed its own path, in VASP 6.6.1 (a patched build), in a cell of 2 atoms with 8,000 k-points and Gaussian smearing of 0.1 eV. All values are from plane waves to 600 eV and the PAW datasets Be and Se_GW. Stresses were corrected for the basis's Pulay stress. An optimiser of ours relaxed whatever the load's symmetry leaves free, until what was left should change the stress by about 1% or 0.02 GPa, though a point, even the peak, can be some 6% high where the crystal is about to give way. The highest point was then nudged, within that symmetry, and relaxed again more tightly. A fall of under 2% or 0.03 GPa isn't counted as a peak. The peak is the highest calculated point, so its strain can be off by half a step, and its stress can be about 2% low. HSE06 is a single point at r²SCAN's peak, on 216 k-points. Its stress is the slope of its energy along that path, with r²SCAN's change to the finer mesh added, so it only estimates its own peak. The runs had no spin. r²SCAN's path was tested near its highest stress, and further back if it was unstable there. The test took the phonons by finite displacements (Phonopy), at the 16 wavevectors of a supercell of 32 atoms with 64 k-points, and long waves in every direction from the elastic constants under that stress. It misses instabilities at other wavevectors, and any that has healed by that strain. Wavevectors are in the conventional cell's reciprocal vectors. Gaps are those on the k-mesh. There is no spin–orbit coupling, zero-point motion or temperature.", "known_errors": "On the cases calculated so far, the main method missed its check against published measurements, most of them taken from abstracts or at second hand: the limit in tension should be at least the strength of the best whiskers, nanowires and sheets, and was 2.4 times that at the median of 31 axes. But it was over 10% below in 5, mostly fcc metals along [1 1 0], whose measurements are themselves doubtful. Over all, the order was right in 84% of the pairs whose measurements differ by over 30%. In a sample of cases, a finer k-mesh with less smearing moved most peaks by under 1%, but several metals' by up to 7%. Where a curve pauses, the mesh can also decide whether that pause counts as the first peak, and so change the value severalfold. Single points in a second code, our DFT code, on the same structures gave most peak stresses within 2%, and all over 1 GPa within 6%. Where PBEsol's peak was estimated in the same way as HSE06's, as a test, it missed that functional's own by 1% at the median, but by over 10% in a few cases.", "peak_stress_GPa": {"r2SCAN": 15.5, "PBEsol": 15.8, "RPBE": 14.1, "HSE06": 16.2}, "agreement": "The methods span 2.1 GPa, or 14% of their mean size.", "strain_at_the_peak_percent": {"r2SCAN": 25.0, "PBEsol": 27.5, "RPBE": 25.0}, "how_the_path_ends": {"r2SCAN, PBEsol and RPBE": "The stress passes through a smooth peak."}, "earlier_instability": "In r²SCAN no tested phonon or long wave is clearly unstable at a strain of 20.0%, where the stress is 97% of its highest.", "peak_stress_over_modulus_under_this_load_r2SCAN": 0.109, "unstrained_crystal": {"space_group": "F-43m (216)", "conventional_cell_to_which_the_indices_refer": {"r2SCAN": {"a_ang": 5.167}, "PBEsol": {"a_ang": 5.135}, "RPBE": {"a_ang": 5.227}}, "modulus_under_this_load_from_the_elastic_constants_r2SCAN_GPa": 143, "the_same_from_a_parabola_through_the_path's_first_three_points_r2SCAN_GPa": 142, "structure_r2SCAN": {"cell_ang": [[2.584, -1.827, 1.827], [2.584, 1.827, 1.827], [0.0, 0.0, 3.654]], "atoms_ang": ["Be 0.000 0.000 0.000", "Se 1.292 0.000 1.827"]}}, "path_r2SCAN": {"columns": ["strain_percent", "stress_GPa", "energy_meV_per_atom", "volume_change_percent", "strain_along_x_percent", "strain_along_y_percent", "the_Be–Se_bond_that_stretches_most_ang", "gap_eV"], "rows": ["0.0 | 0.0 | 0.0 | 0.0 | 0.0 | 0.0 | 2.238 | 3.13", "1.0 | 1.38 | 0.8 | 0.6 | -0.4 | 0.0 | 2.247 | 3.07", "2.5 | 3.31 | 4.6 | 1.5 | -1.0 | 0.0 | 2.261 | 2.97", "5.0 | 6.13 | 17.2 | 2.8 | -2.0 | -0.1 | 2.285 | 2.79", "7.5 | 8.54 | 36.5 | 4.1 | -3.0 | -0.1 | 2.312 | 2.62", "10.0 | 10.5 | 61.4 | 5.3 | -4.1 | -0.1 | 2.34 | 2.45", "12.5 | 12.2 | 90.6 | 6.5 | -5.2 | -0.1 | 2.37 | 2.31", "15.0 | 13.5 | 123.2 | 7.6 | -6.3 | -0.1 | 2.4 | 2.18", "17.5 | 14.4 | 158.2 | 8.7 | -7.3 | -0.2 | 2.432 | 2.08", "20.0 | 15.0 | 194.7 | 9.7 | -8.4 | -0.2 | 2.466 | 2.01", "22.5 | 15.4 | 232.0 | 10.7 | -9.5 | -0.2 | 2.5 | 1.91", "25.0 | 15.5 | 269.5 | 11.7 | -10.4 | -0.2 | 2.536 | 1.77", "27.5 | 15.5 | 306.6 | 12.5 | -11.5 | -0.2 | 2.571 | 1.66", "30.0 | 15.2 | 342.9 | 13.4 | -12.5 | -0.3 | 2.607 | 1.58"]}, "tests_of_stability_r2SCAN": {"columns": ["strain_percent", "lowest_phonon", "stiffness_of_the_softest_long_wave_GPa"], "rows": ["20.0 | 1.96 THz at q = (0, 0, 1) | 0.3"]}, "path_PBEsol_strain_percent_and_stress_GPa": "0.0 0.0; 1.0 1.33; 2.5 3.19; 5.0 5.93; 7.5 8.28; 10.0 10.3; 12.5 11.9; 15.0 13.2; 17.5 14.2; 20.0 15.0; 22.5 15.5; 25.0 15.8; 27.5 15.8; 30.0 15.7; 32.5 15.5", "path_RPBE_strain_percent_and_stress_GPa": "0.0 0.0; 1.0 1.27; 2.5 3.02; 5.0 5.61; 7.5 7.79; 10.0 9.61; 12.5 11.1; 15.0 12.2; 17.5 13.1; 20.0 13.6; 22.5 14.0; 25.0 14.1; 27.5 14.0; 30.0 13.7", "at_the_highest_stress_r2SCAN": {"space_group": "Imm2 (44)", "stresses_xx_yy_zz_yz_xz_xy_GPa_tension_positive": [0.02, -0.01, 15.5, 0.0, 0.0, 0.0], "bonds_in_the_cell_with_their_lengths_unstrained_and_here_ang": ["2 Be–Se: 2.24 to 2.54", "2 Be–Se: 2.24 to 2.19"], "structure": {"cell_ang": [[2.314, -1.823, 2.284], [2.314, 1.823, 2.284], [0.0, 0.0, 4.567]], "atoms_ang": ["Be 0.027 0.000 0.000", "Se 1.129 0.000 2.284"]}}, "gaps_there_on_HSE06's_mesh_eV": {"HSE06": 2.12, "r2SCAN": 1.77}, "run_times": ["r²SCAN relaxation of the crystal, in VASP (2 atoms): 101 s on 16 vCPUs (AMD EPYC).", "r²SCAN relaxations along the path, in VASP (2 atoms): 947 s on 16 vCPUs (Intel Xeon).", "HSE06 single point at the peak, in VASP (2 atoms): 65 s on 32 vCPUs (AMD EPYC).", "r²SCAN single point at the peak, in VASP (2 atoms): 14 s on 16 vCPUs (AMD EPYC).", "r²SCAN phonons and stiffness of the unstrained crystal, in VASP (32 atoms): 824 s on 32 vCPUs (Intel Xeon).", "r²SCAN phonons and stiffness of the strained crystal, in VASP (32 atoms): 1,381 s on 32 vCPUs (AMD EPYC).", "PBEsol relaxation of the crystal, in VASP (2 atoms): 18 s on 16 vCPUs (Intel Xeon).", "PBEsol relaxations along the path, in VASP (2 atoms): 335 s on 16 vCPUs (AMD EPYC).", "RPBE relaxation of the crystal, in VASP (2 atoms): 14 s on 16 vCPUs (AMD EPYC).", "RPBE relaxations along the path, in VASP (2 atoms): 243 s on 16 vCPUs (AMD EPYC)."]}